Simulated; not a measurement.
{"formula": "Ba4Ir3TaO12", "space_group": "R-3m", "property": "elastic stiffness", "method": {"name": "r²SCAN, from the stresses under strains of about 1% with the atoms relaxed, at 0 K", "program": "dft", "known_error": "In our tests of r²SCAN on semiconductors and insulators without moments, the bulk modulus was typically 6% from the measured one (167 crystals), and the shear modulus 4%, mostly too high (57)."}, "notes": ["The constants are the independent ones, in Voigt's notation, with x along a and y in the plane of a and b.", "The first three moduli are a polycrystal's, as Hill's means of Reuss's and Voigt's bounds, and they give the sound speeds and the Debye temperature. The hydrostatic bulk modulus is a single crystal's, in the limit of zero pressure. The minimum conductivity is Cahill's estimate of what vibrations alone would carry in the same solid fully disordered, at high temperature, and isn't the crystal's.", "An elastically stable crystal can still have unstable vibrations.", "The values leave out spin–orbit coupling."], "caution": "The crystal's structure or ground state is in some doubt; see the notes after the results.", "structure": {"cell": {"a": 5.784, "c": 28.613}, "sites": [["Ba", "6c", 0, 0, 0.2145], ["Ba", "6c", 0, 0, 0.3706], ["Ir", "3a", 0, 0, 0], ["Ir", "6c", 0, 0, 0.0877], ["Ta", "3b", 0, 0, 0.5], ["O", "18h", 0.1598, 0.8402, 0.9563], ["O", "18h", 0.1632, 0.8368, 0.5394]], "relaxed_in": "r²SCAN", "starting_structure": "a guess, made by putting other elements into another crystal's structure, and relaxing or resizing it with learned potentials"}, "values": {"bulk_modulus_GPa": 147, "shear_modulus_GPa": 55.8, "young_modulus_GPa": 149, "poisson_ratio": 0.33, "elastically_stable": true, "elastic_constants_GPa": {"C11": 230, "C12": 89.7, "C13": 103, "C33": 282, "C44": 37.7, "C14": 1.0}, "density_g_per_cm3": 9.01, "hydrostatic_bulk_modulus_GPa": 146, "bulk_modulus_bounds_GPa": [146, 148], "shear_modulus_bounds_GPa": [52.9, 58.8], "universal_anisotropy_index": 0.57, "bulk_over_shear_modulus": 2.63, "young_moduli_along_x_y_z_GPa": [178, 178, 216], "linear_compressibilities_along_x_y_z_per_TPa": [2.6, 2.6, 1.66], "longitudinal_sound_speed_km_per_s": 4.96, "transverse_sound_speed_km_per_s": 2.49, "mean_sound_speed_km_per_s": 2.79, "debye_temperature_K": 346, "minimum_lattice_thermal_conductivity_W_per_m_K": 0.96}, "ground_state": {"method": "r²SCAN", "program": "dft", "energy_above_hull_meV_per_atom": 0, "magnetic_order": "none"}, "notes_on_the_results": {"notes": ["The remaining notes are on the crystal's structure and ground state.", "In r²SCAN, a gap as narrow as this crystal's is often half the real one, or less."]}, "run_times": {"this_property": ["r²SCAN relaxation in a fixed cell for the elastic constants, 5 runs (20 atoms, 12×12×12 k-mesh): from 2.1 min (4 steps) to 9.8 min (6 steps) on 16 vCPUs (AMD EPYC), summing to 33 min.", "r²SCAN single point for the elastic constants (20 atoms, 12×12×12 k-mesh): 27 s on 16 vCPUs (AMD EPYC).", "Together these used 8.9 vCPU-hours."]}}